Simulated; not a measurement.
{"material": "amorphous Si₈₁La₁₃Al₆ oxynitride with 9% N", "family": "silicate, aluminate and oxynitride glasses", "design": {"Al": 6, "Mg": 0, "Sr": 0, "La": 13, "Y": 0, "Sc": 0, "Ta": 0, "Ti": 0, "nitrogen": 9}, "nominal_atomic_percent": {"Si": 28.69, "La": 4.61, "Al": 2.12, "O": 58.76, "N": 5.81}, "method": "One small cell of this glass, which a learned potential quenched from the melt. r²SCAN in the DFT code relaxed the atoms without spin, in a cell whose volume the potential had set, and HSE06 was run on the result. A gap lies between a cell's highest filled and lowest empty levels at Γ, so tail and defect states count. The formation energy is from the elements' crystals and O₂ and N₂ molecules, with no correction. The quench is many orders of magnitude faster than any real melt's, and the glass has no hydrogen or pores, so a deposited film may be denser or lighter. This composition may crystallise, unmix or lose nitrogen when it is really melted.", "check_against_measurements": "None of these values has been checked against measurements.", "atoms_in_the_cell": {"Al": 2, "La": 3, "N": 5, "O": 46, "Si": 23}, "shows_crystalline_order": false, "formation_energy_ev_per_atom": -2.802, "r2scan_gap_ev": 3.139, "hse06_gap_ev": 4.788, "relaxation": {"converged": true, "steps": 13, "energy_change_ev": -0.137, "largest_force_left_ev_per_angstrom": 0.014}, "structure_from_the_learned_potential": {"cubic_cell_side_angstrom": 10.427, "positions_angstrom": {"Al": [[8.554, 4.267, 6.807], [10.162, 9.726, 3.317]], "La": [[8.954, 0.518, 7.112], [2.872, 8.826, 0.947], [7.447, 7.346, 6.757]], "N": [[9.223, 1.404, 9.999], [9.351, 5.877, 6.583], [8.392, 10.122, 3.493], [1.752, 6.808, 6.61], [2.922, 8.131, 8.903]], "O": [[6.126, 9.702, 2.721], [6.381, 1.775, 6.283], [8.895, 8.816, 8.126], [9.587, 5.929, 2.019], [4.041, 7.96, 5.58], [10.412, 9.408, 10.265], [0.465, 8.102, 2.874], [0.399, 3.638, 10.0], [4.335, 6.255, 7.528], [7.096, 7.757, 4.566], [4.416, 5.161, 1.885], [2.677, 3.601, 0.71], [1.103, 1.474, 6.634], [2.624, 10.169, 5.186], [1.027, 4.174, 6.383], [5.036, 10.29, 5.043], [3.218, 2.879, 5.923], [7.106, 9.778, 6.553], [2.986, 3.643, 3.364], [4.513, 9.914, 10.377], [2.372, 2.967, 8.446], [8.031, 3.463, 5.347], [1.825, 5.818, 2.103], [3.534, 5.427, 5.13], [6.763, 2.253, 9.208], [0.447, 7.314, 8.895], [3.569, 8.91, 3.081], [7.011, 10.219, 9.5], [1.48, 1.278, 10.309], [4.614, 6.758, 10.36], [0.54, 5.84, 4.363], [7.175, 1.28, 1.31], [0.288, 0.343, 1.98], [6.723, 1.874, 3.659], [8.275, 4.076, 10.023], [7.054, 4.613, 7.762], [8.689, 7.193, 10.224], [9.296, 2.967, 7.843], [6.902, 5.842, 1.242], [0.044, 10.156, 5.055], [4.942, 0.178, 7.787], [5.576, 4.408, 9.998], [5.668, 8.227, 8.576], [1.11, 9.422, 7.328], [5.381, 3.717, 4.736], [7.989, 7.966, 2.097]], "Si": [[6.854, 3.891, 9.185], [6.647, 2.756, 4.987], [9.432, 3.071, 9.474], [7.13, 0.597, 2.787], [1.827, 2.862, 9.98], [1.596, 7.925, 7.919], [3.843, 9.266, 4.606], [2.905, 4.559, 2.017], [3.395, 6.605, 6.192], [7.503, 1.167, 10.186], [3.787, 3.88, 4.773], [5.464, 9.796, 9.112], [1.315, 10.373, 6.019], [7.353, 8.741, 3.344], [4.322, 7.282, 8.816], [0.087, 0.53, 0.392], [5.787, 0.26, 6.394], [8.315, 6.647, 1.279], [0.487, 5.721, 6.012], [9.646, 8.206, 9.399], [5.418, 5.551, 0.701], [1.906, 2.909, 6.873], [0.472, 6.458, 2.878]]}}, "structure_relaxed_by_dft": {"cubic_cell_side_angstrom": 10.427, "positions_angstrom": {"Al": [[8.579, 4.229, 6.778], [10.162, 9.706, 3.359]], "La": [[8.864, 0.429, 7.046], [2.871, 9.142, 0.906], [7.39, 7.233, 6.741]], "N": [[9.198, 1.476, 10.084], [9.368, 5.844, 6.619], [8.388, 10.093, 3.5], [1.777, 6.812, 6.657], [2.933, 8.187, 8.931]], "O": [[6.112, 9.658, 2.791], [6.475, 1.707, 6.227], [8.851, 8.73, 8.069], [9.575, 5.936, 2.055], [4.052, 7.952, 5.5], [10.269, 9.442, 10.238], [0.445, 8.073, 2.966], [0.417, 3.641, 9.936], [4.395, 6.349, 7.524], [7.141, 7.681, 4.554], [4.387, 5.159, 1.83], [2.642, 3.532, 0.76], [1.17, 1.471, 6.67], [2.569, 10.102, 5.194], [1.073, 4.164, 6.461], [4.97, 10.332, 5.003], [3.269, 2.872, 5.945], [7.043, 9.69, 6.487], [3.032, 3.652, 3.39], [4.607, 10.084, 10.345], [2.433, 2.927, 8.484], [8.071, 3.445, 5.301], [1.79, 5.758, 2.135], [3.554, 5.419, 5.181], [6.728, 2.297, 9.267], [0.454, 7.331, 8.936], [3.492, 8.978, 3.042], [7.074, 10.284, 9.377], [1.447, 1.243, 10.32], [4.676, 6.826, 10.359], [0.559, 5.805, 4.41], [7.13, 1.155, 1.3], [0.318, 0.274, 1.98], [6.697, 1.868, 3.614], [8.295, 4.13, 9.955], [7.043, 4.571, 7.695], [8.674, 7.16, 10.22], [9.258, 2.906, 7.827], [6.905, 5.829, 1.275], [0.014, 10.18, 5.115], [4.938, 0.211, 7.732], [5.587, 4.489, 9.942], [5.684, 8.293, 8.576], [1.084, 9.417, 7.365], [5.421, 3.72, 4.769], [7.975, 7.993, 2.057]], "Si": [[6.862, 3.923, 9.156], [6.688, 2.739, 4.956], [9.431, 3.088, 9.444], [7.11, 0.549, 2.805], [1.817, 2.832, 9.986], [1.601, 7.933, 7.963], [3.809, 9.274, 4.568], [2.895, 4.546, 2.032], [3.416, 6.634, 6.203], [7.486, 1.192, 10.193], [3.822, 3.884, 4.8], [5.508, 9.865, 9.056], [1.308, 10.372, 6.068], [7.356, 8.705, 3.361], [4.345, 7.354, 8.832], [0.026, 0.528, 0.414], [5.769, 0.238, 6.338], [8.317, 6.648, 1.299], [0.511, 5.705, 6.059], [9.602, 8.184, 9.38], [5.426, 5.591, 0.684], [1.964, 2.899, 6.907], [0.467, 6.437, 2.927]]}}, "run_times": ["a learned potential's quench at 7 K/ps in LAMMPS, 4 melts to a run, 4 runs (398 to 401 atoms): 4,586 to 4,746 s each on 4 vCPUs (AMD EPYC).", "a learned potential's quench of 6 small cells in LAMMPS (79 atoms): 172 s on 4 vCPUs (Intel Xeon).", "r²SCAN relaxation, 6 runs (79 to 82 atoms): 53 to 80 s each on 16 vCPUs (Intel Xeon).", "r²SCAN single point, 6 runs (79 to 82 atoms): 9 to 13 s each on 16 vCPUs (Intel Xeon).", "HSE06 single point, 6 runs (79 to 82 atoms): 17 to 41 s each on 16 vCPUs (Intel Xeon)."]}